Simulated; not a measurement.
{"property": "how strain changes a point defect's energies", "host": "zinc-blende BN", "formula": "BN", "defect": "C on a site of N", "symbol": "C_N", "method": "Plane-wave PAW DFT, in a supercell of 256 sites with one k-point away from Γ, Gaussian smearing of 0.01 eV and no symmetry, at 0 K and without vibrations, dispersion or spin–orbit coupling. Each charge starts from its own lowest site, structure and spin, which a search of many sites, rebonded shapes and random moves had found in r²SCAN and HSE06, without strain and with an older build. HSE06 relaxed the atoms to 0.005 eV/Å without strain, and to 0.01 at each strain of the series. DD-r²SCAN and r²SCAN each moved the atoms again, without strain. Each method has its own lattice and elastic constants, and its cutoff's middle is 510 eV in HSE06, 570 eV in DD-r²SCAN and 570 eV in r²SCAN. DD-r²SCAN is a dielectric-dependent global hybrid on r²SCAN, whose 22.4% of exact exchange is the inverse of r²SCAN's optical permittivity. G₀W₀ gives only the slope of the host's gap, on r²SCAN's orbitals and lattice and among 6×6×6 k-points. Each relaxed cell was searched for lower electronic states, with an open shell's net spin held. A strained one starts from the unstrained structure and magnetic order, so another form may come lower under strain. Dipoles come from the stress less the perfect supercell's, averaged over the defect's own symmetry. Charged formation energies have Kumagai and Oba's correction, with r²SCAN's static permittivity and its slope in the strain. Their dipoles take the band edge's own slope, in place of the program's estimated offset.", "known_error": "Against measurements, and as a share of their mean size, HSE06 missed the volumes of 12 dopants in Si, Ge, GaAs and diamond by 20% on average, the pressure shifts of 16 levels in Si, Ge, GaAs and InP by 19%, and the traceless dipoles of 6 defects in Si and diamond by 26%, with every clear sign right. Most of those levels' shifts are largely the band's own. No other host was checked, and so no oxide or nitride.", "definitions": "Strain and stress are positive in tension. The conventional cell's a lies along x and its b in the plane of x and y, and tensors are listed as xx, yy, zz, yz, xz and xy. The elastic dipole is minus the formation energy's slope in the strain, with the atoms' chemical potentials fixed. The relaxation volume is that energy's slope in the pressure, where 1 Å³ is 6.24 meV/GPa. It's the crystal's change of volume at a fixed number of sites. An atom's listed neighbours are only its nearest, and may leave out bonds that are over about a tenth longer. A charged defect's values depend on where its electrons go, and have the Fermi level tied to the valence band's top unless they name the conduction band. Where a strain splits either edge, dipoles and slopes take its mean, while the series takes the highest valence state and the lowest conduction one. Under biaxial strain the crystal is a film on the named plane with a free face, and under uniaxial stress a bar along the named direction with free sides, both by linear elasticity. Planes or directions that are alike in HSE06 are listed apart where another method tells them apart. They may be alike only by chance. Otherwise that method's state has less symmetry, or a slight distortion was averaged away in HSE06, and then which of them is singled out is arbitrary. Slopes are for the printed orientation under each equivalent plane or direction. The series takes at each sign the one that lowers the energy most, as if the defect could turn. Each charge is oriented and turned by itself, so the difference of two charges' printed slopes needn't be a level's.", "notes": [], "host_crystal": {"space_group": "F-43m", "a_b_c_Å": {"HSE06": [3.596, 3.596, 3.596], "DD-r²SCAN": [3.592, 3.592, 3.592], "r²SCAN": [3.61, 3.61, 3.61]}, "volume_per_atom_Å3": {"HSE06": 5.81, "DD-r²SCAN": 5.79, "r²SCAN": 5.88}, "bulk_modulus_GPa": {"HSE06": 404, "DD-r²SCAN": 411, "r²SCAN": 390}, "elastic_constants_in_HSE06_GPa": {"C11": 841, "C12": 186, "C44": 482}, "band_gap_eV": {"HSE06": 5.8, "DD-r²SCAN": 6.7, "r²SCAN": 5.0}, "gap_under_pressure_meV_per_GPa": {"HSE06": 3.3, "DD-r²SCAN": 3.8, "r²SCAN": 3.3, "G₀W₀": 5.0}, "dipole_to_add_per_unit_charge_for_the_conduction_band_in_HSE06_eV": [1.3, 1.3, 1.3, 0.0, 0.0, 0.0]}, "states": [{"charge": 1, "net_spin_μB": 0, "structure_in_HSE06": {"point_group_within_0.04_Å": "3m", "in_words": "One C has 3 B at 1.55 Å, and lies 0.26 Å from a site of N, which in the perfect crystal has 4 neighbours at a mean 1.56 Å.", "nearest_atoms_Å": ["C 0.00 0.00 0.00", "B -0.77 -1.10 0.77", "B -0.77 0.77 -1.10", "B 1.10 0.77 0.77"]}, "Bader_charges_and_volumes_in_HSE06": "C -1.72 e and 10.3 Å³; the perfect host's B +2.24 e and 1.5 Å³; the perfect host's N -2.24 e and 10.1 Å³", "elastic_dipole_eV": {"HSE06": [8.3, 8.3, 8.3, 0.0, 0.0, 0.0], "DD-r²SCAN": [8.7, 8.7, 8.7, 0.3, -0.3, -0.3], "r²SCAN": [7.0, 7.0, 7.0, -1.1, 1.1, 1.1]}, "relaxation_volume_Å3": {"HSE06": 3.3, "DD-r²SCAN": 3.4, "r²SCAN": 2.9}, "relaxation_volume_with_the_Fermi_level_at_the_conduction_band_Å3": {"HSE06": 3.8, "DD-r²SCAN": 4.0, "r²SCAN": 3.4}, "slopes_of_the_formation_energy": {"meV_per_%_of_biaxial_strain": {"(0 0 1), (0 1 0), (1 0 0)": {"HSE06": -130, "DD-r²SCAN": -136, "r²SCAN": -110}}, "meV_per_%_of_strain_under_uniaxial_stress": {"[1 1 0], [0 1 -1], [1 0 1]": {"HSE06": -66, "DD-r²SCAN": -66, "r²SCAN": -66}, "[1 -1 0], [1 0 -1], [0 1 1]": {"HSE06": -65, "DD-r²SCAN": -72, "r²SCAN": -45}}}}, {"charge": 0, "net_spin_μB": 1, "structure_in_HSE06": {"point_group_within_0.04_Å": "3m", "in_words": "One C has 3 B at 1.56 Å and 1 B at 1.74 Å, and lies on a site of N, which in the perfect crystal has 4 neighbours at a mean 1.56 Å. The largest moments, in μB, are 0.34 on C and 0.14 on B.", "nearest_atoms_Å": ["C 0.00 0.00 0.00", "B -0.85 0.85 -0.99", "B -0.85 -0.99 0.85", "B 0.99 0.85 0.85", "B 1.01 -1.00 -1.00"]}, "Bader_charges_and_volumes_in_HSE06": "C -2.11 e and 10.6 Å³", "elastic_dipole_eV": {"HSE06": [5.5, 5.5, 5.5, -1.2, 1.2, 1.2], "DD-r²SCAN": [5.8, 5.8, 5.8, -1.1, 1.1, 1.1], "r²SCAN": [5.2, 5.2, 5.2, -1.3, 1.3, 1.3]}, "relaxation_volume_Å3": {"HSE06": 2.2, "DD-r²SCAN": 2.3, "r²SCAN": 2.1}, "slopes_of_the_formation_energy": {"meV_per_%_of_biaxial_strain": {"(0 0 1), (0 1 0), (1 0 0)": {"HSE06": -85, "DD-r²SCAN": -91, "r²SCAN": -81}}, "meV_per_%_of_strain_under_uniaxial_stress": {"[1 1 0], [0 1 -1], [1 0 1]": {"HSE06": -55, "DD-r²SCAN": -57, "r²SCAN": -54}, "[1 -1 0], [1 0 -1], [0 1 1]": {"HSE06": -31, "DD-r²SCAN": -35, "r²SCAN": -28}}}}, {"charge": -1, "net_spin_μB": 0, "structure_in_HSE06": {"point_group_within_0.04_Å": "-43m", "in_words": "One C has 4 B at 1.55 Å, and lies on a site of N, which in the perfect crystal has 4 neighbours at a mean 1.56 Å.", "nearest_atoms_Å": ["C 0.00 0.00 0.00", "B -0.89 0.89 -0.89", "B -0.89 -0.89 0.89", "B 0.89 0.89 0.89", "B 0.89 -0.89 -0.89"]}, "Bader_charges_and_volumes_in_HSE06": "C -2.58 e and 11.0 Å³", "elastic_dipole_eV": {"HSE06": [5.4, 5.4, 5.4, 0.0, 0.0, 0.0], "DD-r²SCAN": [5.6, 5.6, 5.6, 0.0, 0.0, 0.0], "r²SCAN": [5.3, 5.3, 5.3, 0.0, 0.0, 0.0]}, "relaxation_volume_Å3": {"HSE06": 2.1, "DD-r²SCAN": 2.2, "r²SCAN": 2.2}, "relaxation_volume_with_the_Fermi_level_at_the_conduction_band_Å3": {"HSE06": 1.6, "DD-r²SCAN": 1.6, "r²SCAN": 1.6}, "slopes_of_the_formation_energy": {"meV_per_%_of_biaxial_strain": {"(0 0 1), (0 1 0), (1 0 0)": {"HSE06": -84, "DD-r²SCAN": -88, "r²SCAN": -83}}, "meV_per_%_of_strain_under_uniaxial_stress": {"[1 1 0], [1 -1 0], [1 0 -1], [0 1 1], [0 1 -1], [1 0 1]": {"HSE06": -43, "DD-r²SCAN": -45, "r²SCAN": -42}}}}], "levels": [{"transition": "(+1/0)", "notes": ["In r²SCAN it lies outside the gap."], "above_the_valence_band_eV": {"HSE06": 0.27, "DD-r²SCAN": 0.55, "r²SCAN": -0.18}, "growth_of_its_distance_from_the_valence_band_meV_per_GPa": {"HSE06": -7, "DD-r²SCAN": -7, "r²SCAN": -5}, "growth_of_its_distance_from_the_conduction_band_meV_per_GPa": {"HSE06": 10, "DD-r²SCAN": 11, "r²SCAN": 8}}, {"transition": "(0/-1)", "above_the_valence_band_eV": {"HSE06": 0.99, "DD-r²SCAN": 1.38, "r²SCAN": 0.57}, "growth_of_its_distance_from_the_valence_band_meV_per_GPa": {"HSE06": 0, "DD-r²SCAN": 0, "r²SCAN": 0}, "growth_of_its_distance_from_the_conduction_band_meV_per_GPa": {"HSE06": 3, "DD-r²SCAN": 4, "r²SCAN": 3}}], "agreement_of_the_methods": "Each of the defect's volumes and slopes has 3 methods. Of the 16 that aren't close to zero, they agree on every sign, and their range is a median 13% of the largest size. They agree on the order of the charges' volumes. With r²SCAN in a supercell of 512 sites with its own shape and k-point, the relaxation volume of the charge +1 is 2.4 Å³ against 2.9, which differs by 8% of the host's volume per atom. Its dipole's components change by up to 2.7 eV and its principal values by 2.9, of at most 8.1, so its shape and the slopes that follow from it aren't settled. With r²SCAN in a supercell of 512 sites with its own shape and k-point, the relaxation volume of the charge 0 is 2.1 Å³ against 2.1, which differs by 0% of the host's volume per atom. Its dipole's components change by up to 0.1 eV and its principal values by 0.1, of at most 6.4. With r²SCAN in a supercell of 512 sites with its own shape and k-point, the relaxation volume of the charge -1 is 2.2 Å³ against 2.2, which differs by 0% of the host's volume per atom. Its dipole's components change by up to 0.0 eV and its principal values by 0.0, of at most 5.3.", "series_in_HSE06": {"hydrostatic_pressure": {"volume_change_%": [-1.5, 0.0, 1.5], "pressure_GPa": [6.24, 0.0, -5.89], "band_gap_eV": [5.824, 5.805, 5.784], "charge_+1": {"change_in_formation_energy_meV": [124, 0, -125], "the_same_at_the_conduction_band_meV": [144, 0, -145], "mean_distance_from_C_to_its_3_nearest_B_Å": [1.545, 1.551, 1.557]}, "charge_0": {"change_in_formation_energy_meV": [82, 0, -82], "mean_distance_from_C_to_its_4_nearest_B_Å": [1.596, 1.604, 1.613]}, "charge_-1": {"change_in_formation_energy_meV": [82, 0, -81], "mean_distance_from_C_to_its_4_nearest_B_Å": [1.542, 1.549, 1.556]}, "(+1/0)_above_the_valence_band_eV": [0.224, 0.266, 0.309], "(0/-1)_above_the_valence_band_eV": [0.992, 0.993, 0.994]}, "biaxial_strain_on_(0 0 1)_unless_another_is_named": {"strain_%": [-2.0, -1.0, 0.0, 1.0, 2.0], "stress_GPa": [-20.32, -9.8, 0.0, 9.12, 17.6], "volume_change_per_unit_strain": 1.56, "band_gap_eV": [5.566, 5.687, 5.805, 5.522, 5.257], "rise_of_the_valence_top_beyond_its_mean_slope_meV": [110, 52, 0, 95, 186], "what_spin–orbit_coupling_would_add_to_that_rise_meV": [-1, -1, 0, -8, -7], "charge_+1": {"change_in_formation_energy_meV": [303, 167, 0, -46, -115], "the_same_at_the_conduction_band_meV": [65, 49, 0, -328, -663], "mean_distance_from_C_to_its_3_nearest_B_Å": [1.54, 1.545, 1.551, 1.558, 1.565]}, "charge_0": {"change_in_formation_energy_meV": [102, 71, 0, -96, -208], "mean_distance_from_C_to_its_4_nearest_B_Å": [1.581, 1.594, 1.604, 1.613, 1.62]}, "charge_-1": {"change_in_formation_energy_meV": [63, 34, 0, -179, -352], "mean_distance_from_C_to_its_4_nearest_B_Å": [1.534, 1.541, 1.549, 1.556, 1.563]}, "(+1/0)_above_the_valence_band_eV": [0.065, 0.17, 0.266, 0.216, 0.173], "(0/-1)_above_the_valence_band_eV": [0.954, 0.956, 0.993, 0.91, 0.849]}, "uniaxial_stress_along_[1 1 0]_unless_another_is_named": {"strain_%": [-1.0, 0.0, 1.0], "stress_GPa": [-9.84, 0.0, 9.25], "volume_change_per_unit_strain": 0.79, "band_gap_eV": [5.718, 5.805, 5.655], "rise_of_the_valence_top_beyond_its_mean_slope_meV": [53, 0, 47], "what_spin–orbit_coupling_would_add_to_that_rise_meV": [-7, 0, -7], "charge_+1": {"change_in_formation_energy_meV": [122, 0, -16], "the_same_at_the_conduction_band_meV": [35, 0, -166], "mean_distance_from_C_to_its_3_nearest_B_Å": [1.545, 1.551, 1.557]}, "charge_0": {"direction": ["[1 -1 0]", null, "[1 1 0]"], "change_in_formation_energy_meV": [19, 0, -54], "mean_distance_from_C_to_its_4_nearest_B_Å": [1.598, 1.604, 1.608]}, "charge_-1": {"change_in_formation_energy_meV": [-10, 0, -90], "mean_distance_from_C_to_its_4_nearest_B_Å": [1.545, 1.549, 1.552]}, "(+1/0)_above_the_valence_band_eV": [0.163, 0.266, 0.228], "(0/-1)_above_the_valence_band_eV": [0.964, 0.993, 0.957]}}, "run_times": ["HSE06 relaxation and search for lower states of the perfect supercell, in the DFT code (256 atoms): 29 s on one H200.", "HSE06 relaxation and search for lower states, in the DFT code, 3 runs (256 atoms): 27 to 31 s each on one H200.", "HSE06 relaxations and searches for lower states under strain of the perfect supercell, in the DFT code (256 atoms): 44 s on one H100.", "HSE06 relaxations and searches for lower states under strain of the perfect supercell, in the DFT code, 3 runs (256 atoms): 42 to 103 s each on one H200.", "HSE06 relaxations and searches for lower states under strain, in the DFT code, 3 runs (256 atoms): 176 to 231 s each on one H200.", "DD-r²SCAN relaxation and search for lower states of the perfect supercell, in the DFT code (256 atoms): 29 s on one H200.", "DD-r²SCAN relaxation and search for lower states, in the DFT code, 3 runs (256 atoms): 31 to 35 s each on one H200.", "r²SCAN relaxation and search for lower states of the perfect supercell, in the DFT code (256 atoms): 100 s on 8 vCPUs (AMD EPYC).", "r²SCAN relaxation and search for lower states, in the DFT code, 3 runs (256 atoms): 90 to 268 s each on 8 vCPUs (AMD EPYC, Intel Xeon).", "r²SCAN relaxation and search for lower states of the perfect supercell, in the DFT code (512 atoms): 423 s on 16 vCPUs (Intel Xeon).", "r²SCAN relaxation and search for lower states, in the DFT code, 3 runs (512 atoms): 430 to 650 s each on 16 vCPUs (AMD EPYC, Intel Xeon)."]}